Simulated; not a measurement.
{"material": "Pnma SrCaGe(101) on Ibam SiSe₂(100)", "family": "junctions of semiconductors and insulators", "design": {"substrate": "SiSe2", "film": "SrCaGe", "fit": 1}, "method": "One abrupt interface between two stoichiometric slabs in vacuum, at 0 K, with the film strained to the substrate. Indices are on the axes of each space group's standard setting. Each crystal was relaxed beforehand in r²SCAN+rVV10 in VASP. The learned potential PET-MAD ranked its faces and endings, and with D3 chose the arrangement, and but for magnetic metals and some other magnets set the film's thinning and inner displacements and each slab's far face, which DFT holds as they are. r²SCAN+rVV10 in our DFT code (PAW, 480 eV, dipole correction) relaxed up to 6 Å on each side of the interface, and the same atoms of each slab alone, for up to three pairs of endings. The values are those of the pair with the highest work of separation less the cost of its two cuts, which is the potential's less what the bare slabs gain in DFT. Band edges are those of the unstrained bulk crystals in HSE06, plus any spin–orbit shift from r²SCAN in VASP, lined up by the atoms' potentials in each slab's middle, and followed to the interface along any field there.", "check_against_measurements": {"summary": "The valence offsets were compared with published measurements on 103 pairs, whatever face was measured, and the conduction offsets on 40, many of them derived from measured gaps. They were 0.91 and 0.93 eV off (root mean square). Half of the valence offsets were within 0.38 eV, but 19 missed by over 1 eV, and the worst by 3.9 eV. Sorted afterwards, those with a face that is said to be made neutral by a partly filled plane, or with a warning of a field, did no better than predicting no change, and those with a gap of over 6 eV were about 1.2 eV off. The work and the dipole are unchecked. About a fifth of the library was added after this comparison: most of its magnets, ordered alloys and semimetals, every crystal of over 24 atoms, and those with Pr, Nd or a noble gas.", "properties": {"valence offset": {"bar": "missed, with a mean error in a change of 0.92 eV, against a bar of 0.35 and 1.76 for predicting no change", "least_change_taken_as_resolved": "0.95 eV"}, "conduction offset": {"bar": "missed, with a mean error in a change of 0.70 eV, against a bar of 0.35 and 1.42 for predicting no change", "least_change_taken_as_resolved": "0.95 eV"}}}, "known_limit": "Our DFT code often warns that a k-mesh, which is shifted off Γ, lacks the crystal's symmetry. For 107 bulk crystals with that warning, the HSE06 gaps were within 0.1 eV of VASP's. Its effect on the slabs is untested.", "warnings": ["Nothing tests how far the two crystals would react in time, or whether this interface could be grown. Other faces, endings or oxygen contents can give very different values."], "substrate": {"formula": "SiSe2", "space_group": "Ibam", "lattice_lengths_A": [6.008, 9.642, 5.851], "face": "(100)", "cells_in_the_ending": 1, "outer_planes_before_relaxing": "Se₂, Si₂ at 1.3 Å, Se₂ at 2.6 Å", "on_the_relaxed_bare_face": "each element's outermost atom lies at a depth of 0.0 Å for Se and 1.3 Å for Si", "hse06_gap_eV": 2.66, "r2scan_rvv10_gap_without_spin_orbit_coupling_eV": 2.04, "spin_orbit_coupling_included": true, "bare_ionisation_energy_eV": 6.21, "bare_electron_affinity_eV": 3.55}, "film": {"formula": "SrCaGe", "space_group": "Pnma", "lattice_lengths_A": [8.089, 4.923, 9.116], "face": "(101)", "cells_in_the_ending": 1, "outer_planes_before_relaxing": "Sr₂Ge, Ca at 0.7 Å, Ge at 1.3 Å, Ca at 1.6 Å", "on_the_relaxed_bare_face": "each element's outermost atom lies at a depth of 0.0 Å for Sr, 0.6 Å for Ge and 1.0 Å for Ca", "note": "The lattice lengths are the unstrained crystal's, and the bare levels the strained film's.", "hse06_gap_eV": 0.86, "r2scan_rvv10_gap_without_spin_orbit_coupling_eV": 0.73, "spin_orbit_coupling_included": true, "bare_ionisation_energy_eV": 2.85, "bare_electron_affinity_eV": 2.0}, "fit": "2 cells of SrCaGe(101) on 2 of SiSe₂(100), with [010] along [010], in 112.8 Å² and 168 atoms; the film is strained by −2.1% and −4.0% in the plane and +1.9% along its normal", "values": {"valence_offset_eV": 2.15, "conduction_offset_eV": 0.35, "work_of_separation_J_per_m2": 0.41, "shortest_distance_across_A": 2.45, "interface_dipole_eV": -1.21, "alignment": "staggered (type II), with the lower conduction edge in SiSe₂ and the higher valence edge in SrCaGe"}, "standard_errors": {}, "definitions": {"valence_offset_eV": "The film's valence edge less the substrate's.", "conduction_offset_eV": "The film's conduction edge less the substrate's.", "work_of_separation_J_per_m2": "The energy to part the interface into two relaxed slabs, with the film still strained.", "shortest_distance_across_A": "The shortest distance between an atom of the substrate and one of the film.", "interface_dipole_eV": "How far joining raises the film's levels against the substrate's, from where a common vacuum level puts them."}, "search": ["the learned potential PET-MAD, with D3's dispersion, relaxed 32 placings, and has a work of separation of 0.47 J/m² for this one", "SiSe₂ ends, before relaxing and in one cell of its face, in Se₂, Si₂ at 1.3 Å, Se₂ at 2.6 Å", "SrCaGe ends, before relaxing and in one cell of its face, in Sr₂Ge, Ca at 0.7 Å, Ge at 1.3 Å, Ca at 1.6 Å"], "other_endings": [], "bonding": "shortest distance across 2.45 Å (Ge–Se, the film's atom first); contacts within 1.17 times their covalent radii and 0.7 Å of both atoms' shortest: Ge–Se 0.9 per nm² at 2.45 Å, Sr–Se 4.4 per nm² at 3.05–3.46 Å, Ca–Se 1.8 per nm² at 3.19–3.30 Å", "structure": {"cell_A": [[0.0, 9.642, 0.0], [-11.702, 0.0, 0.0], [0.0, 0.0, 56.0]], "symbols": "Se Se Si Si Se Se Se Se Si Si Se Se Se Se Si Si Se Se Se Se Si Si Se Se Se Se Si Si Se Se Se Se Si Si Se Se Se Se Si Si Se Se Se Se Si Si Se Se Se Se Si Si Se Se Se Se Si Si Se Se Se Se Si Si Se Se Se Se Si Si Se Se Sr Ge Sr Ca Ge Ca Ca Ge Ca Sr Ge Sr Sr Ge Sr Ca Ge Ca Ca Ge Ca Sr Ge Sr Sr Ge Sr Ca Ge Ca Ca Ge Ca Sr Ge Sr Sr Ge Sr Ca Ge Ca Ca Ge Ca Sr Ge Sr Sr Ge Sr Ca Ge Ca Ca Ge Ca Sr Ge Sr Sr Ge Sr Ca Ge Ca Ca Ge Ca Sr Ge Sr Sr Ge Sr Ca Ge Ca Ca Ge Ca Sr Ge Sr Sr Ge Sr Ca Ge Ca Ca Ge Ca Sr Ge Sr", "substrate_atoms": 72, "positions_from_the_learned_potential_A": [[-11.69, 3.61, 6.78], [-2.92, 6.03, 6.8], [-1.45, 4.81, 8.05], [-4.38, 4.81, 8.05], [-11.69, 6.03, 9.31], [-2.91, 3.58, 9.3], [-2.93, 8.45, 9.85], [-0.0, 1.19, 9.85], [-4.39, 0.0, 11.13], [-1.46, 9.64, 11.13], [-2.93, 1.2, 12.41], [-5.85, 8.45, 12.41], [-5.85, 3.62, 12.85], [-2.93, 6.02, 12.85], [-1.46, 4.82, 14.13], [-4.39, 4.82, 14.13], [-5.85, 6.02, 15.41], [-2.93, 3.62, 15.41], [-2.93, 8.45, 15.85], [-5.85, 1.2, 15.85], [-4.39, 0.0, 17.14], [-1.46, 0.0, 17.14], [-2.93, 1.2, 18.42], [-5.85, 8.45, 18.42], [-5.85, 3.62, 18.86], [-2.93, 6.02, 18.86], [-1.46, 4.82, 20.12], [-4.38, 4.81, 20.12], [-5.85, 5.96, 21.45], [-2.92, 3.63, 21.43], [-2.73, 8.55, 21.73], [-5.77, 1.19, 21.48], [-4.38, 0.01, 22.82], [-1.45, 0.22, 23.1], [-3.14, 1.3, 24.38], [-5.78, 8.27, 24.01], [-5.84, 3.61, 6.78], [-8.77, 6.03, 6.8], [-7.3, 4.81, 8.05], [-10.23, 4.81, 8.05], [-5.84, 6.03, 9.31], [-8.76, 3.58, 9.3], [-8.78, 8.45, 9.85], [-5.85, 1.19, 9.85], [-10.24, 0.0, 11.13], [-7.31, 9.64, 11.13], [-8.78, 1.2, 12.41], [0.0, 8.45, 12.41], [0.0, 3.62, 12.85], [-8.78, 6.02, 12.85], [-7.31, 4.82, 14.13], [-10.24, 4.82, 14.13], [0.0, 6.02, 15.41], [-8.78, 3.62, 15.41], [-8.78, 8.45, 15.85], [0.0, 1.2, 15.85], [-10.24, 0.0, 17.14], [-7.31, 0.0, 17.14], [-8.78, 1.2, 18.42], [0.0, 8.45, 18.42], [0.0, 3.62, 18.86], [-8.78, 6.02, 18.86], [-7.31, 4.82, 20.12], [-10.25, 4.83, 20.13], [-0.01, 5.99, 21.46], [-8.77, 3.66, 21.46], [-8.95, 8.38, 21.79], [-11.63, 1.54, 22.03], [-10.19, 0.13, 23.14], [-7.28, 9.63, 22.73], [-8.52, 1.24, 24.29], [-0.05, 8.7, 24.57], [-7.36, 6.52, 49.22], [-5.22, 4.11, 48.68], [-2.17, 4.12, 48.66], [-11.02, 6.53, 48.29], [-9.56, 4.12, 47.77], [-4.44, 6.53, 47.28], [-6.96, 4.11, 46.37], [-1.61, 6.53, 46.24], [-0.01, 4.12, 45.63], [-9.27, 6.52, 45.03], [-6.12, 6.53, 44.71], [-3.69, 4.12, 44.82], [-1.0, 6.53, 42.9], [-10.25, 4.12, 42.88], [-7.06, 4.11, 42.64], [-4.6, 6.53, 42.12], [-3.0, 4.12, 41.57], [-9.46, 6.53, 41.22], [-0.32, 4.13, 40.32], [-6.77, 6.54, 39.97], [-5.17, 4.13, 39.42], [-2.72, 6.55, 38.9], [-11.23, 6.54, 38.66], [-8.77, 4.13, 38.64], [-6.16, 6.53, 36.74], [-3.71, 4.12, 36.71], [-0.51, 4.11, 36.48], [-9.76, 6.53, 35.95], [-8.16, 4.12, 35.41], [-2.92, 6.53, 35.06], [-5.47, 4.13, 34.15], [-0.22, 6.54, 33.8], [-10.33, 4.13, 33.26], [-7.87, 6.55, 32.74], [-4.68, 6.54, 32.49], [-2.23, 4.13, 32.48], [-11.27, 6.55, 30.57], [-8.82, 4.15, 30.74], [-5.62, 4.15, 30.33], [-3.22, 6.55, 29.68], [-1.66, 4.12, 29.09], [-7.96, 6.47, 29.0], [-10.52, 4.2, 28.17], [-5.36, 6.54, 27.63], [-3.98, 4.1, 27.02], [-1.07, 6.54, 26.66], [-9.72, 6.55, 26.7], [-7.71, 4.08, 25.93], [-7.36, 1.7, 49.22], [-5.22, 8.94, 48.68], [-2.17, 8.94, 48.66], [-11.02, 1.71, 48.29], [-9.56, 8.94, 47.77], [-4.44, 1.71, 47.28], [-6.96, 8.93, 46.37], [-1.61, 1.71, 46.24], [-0.01, 8.94, 45.63], [-9.27, 1.7, 45.03], [-6.12, 1.71, 44.71], [-3.69, 8.94, 44.82], [-1.0, 1.71, 42.9], [-10.25, 8.94, 42.88], [-7.06, 8.93, 42.64], [-4.6, 1.71, 42.12], [-3.0, 8.94, 41.57], [-9.46, 1.71, 41.22], [-0.32, 8.95, 40.32], [-6.77, 1.72, 39.97], [-5.17, 8.96, 39.42], [-2.72, 1.73, 38.9], [-11.23, 1.72, 38.66], [-8.77, 8.95, 38.64], [-6.16, 1.71, 36.74], [-3.71, 8.94, 36.71], [-0.51, 8.93, 36.48], [-9.76, 1.71, 35.95], [-8.16, 8.94, 35.41], [-2.92, 1.71, 35.06], [-5.47, 8.95, 34.15], [-0.22, 1.72, 33.8], [-10.33, 8.96, 33.26], [-7.87, 1.73, 32.74], [-4.68, 1.72, 32.49], [-2.23, 8.95, 32.48], [-11.28, 1.73, 30.53], [-8.8, 8.94, 30.69], [-5.63, 8.93, 30.28], [-3.25, 1.7, 29.69], [-1.65, 8.95, 29.06], [-7.96, 1.78, 29.12], [-10.51, 8.92, 28.17], [-5.45, 1.72, 27.66], [-4.01, 9.0, 26.79], [-1.05, 1.64, 26.68], [-9.78, 1.8, 26.98], [-7.54, 8.96, 26.45]], "relaxed_positions_A": [[-11.69, 3.61, 6.78], [-2.92, 6.03, 6.8], [-1.45, 4.81, 8.05], [-4.38, 4.81, 8.05], [-11.69, 6.03, 9.31], [-2.91, 3.58, 9.3], [-2.93, 8.45, 9.85], [-0.0, 1.19, 9.85], [-4.39, 0.0, 11.13], [-1.46, 9.64, 11.13], [-2.93, 1.2, 12.41], [-5.85, 8.45, 12.41], [-5.85, 3.62, 12.85], [-2.93, 6.02, 12.85], [-1.46, 4.82, 14.13], [-4.39, 4.82, 14.13], [-5.85, 6.02, 15.41], [-2.93, 3.62, 15.41], [-2.93, 8.45, 15.85], [-5.85, 1.2, 15.85], [-4.39, 0.0, 17.14], [-1.46, 0.0, 17.14], [-2.93, 1.2, 18.42], [-5.85, 8.45, 18.42], [-5.85, 3.62, 18.86], [-2.93, 6.02, 18.86], [-1.45, 4.84, 20.14], [-4.38, 4.81, 20.13], [-5.84, 6.0, 21.42], [-2.91, 3.64, 21.42], [-2.61, 8.33, 21.96], [-5.44, 0.98, 21.23], [-4.31, -0.08, 22.8], [-1.39, 0.19, 23.2], [-3.12, 1.32, 24.31], [-5.73, 8.36, 24.07], [-5.84, 3.61, 6.78], [-8.77, 6.03, 6.8], [-7.3, 4.81, 8.05], [-10.23, 4.81, 8.05], [-5.84, 6.03, 9.31], [-8.76, 3.58, 9.3], [-8.78, 8.45, 9.85], [-5.85, 1.19, 9.85], [-10.24, 0.0, 11.13], [-7.31, 9.64, 11.13], [-8.78, 1.2, 12.41], [0.0, 8.45, 12.41], [0.0, 3.62, 12.85], [-8.78, 6.02, 12.85], [-7.31, 4.82, 14.13], [-10.24, 4.82, 14.13], [0.0, 6.02, 15.41], [-8.78, 3.62, 15.41], [-8.78, 8.45, 15.85], [0.0, 1.2, 15.85], [-10.24, 0.0, 17.14], [-7.31, 0.0, 17.14], [-8.78, 1.2, 18.42], [0.0, 8.45, 18.42], [0.0, 3.62, 18.86], [-8.78, 6.02, 18.86], [-7.31, 4.82, 20.13], [-10.23, 4.82, 20.14], [0.03, 6.02, 21.44], [-8.75, 3.62, 21.43], [-8.88, 8.46, 22.07], [-11.61, 1.45, 22.04], [-10.13, 0.22, 23.34], [-7.22, 10.06, 22.81], [-8.87, 1.54, 24.78], [-0.01, 8.75, 24.73], [-7.37, 6.51, 49.27], [-5.23, 4.1, 48.74], [-2.18, 4.1, 48.71], [-11.03, 6.51, 48.35], [-9.57, 4.1, 47.83], [-4.45, 6.51, 47.33], [-6.97, 4.1, 46.43], [-1.62, 6.51, 46.29], [-0.02, 4.1, 45.68], [-9.29, 6.51, 45.09], [-6.13, 6.51, 44.76], [-3.7, 4.1, 44.88], [-1.01, 6.52, 42.96], [-10.26, 4.1, 42.93], [-7.07, 4.09, 42.69], [-4.61, 6.51, 42.17], [-3.02, 4.1, 41.63], [-9.47, 6.52, 41.28], [-0.33, 4.11, 40.37], [-6.78, 6.52, 40.02], [-5.19, 4.12, 39.48], [-2.73, 6.53, 38.96], [-11.24, 6.52, 38.71], [-8.78, 4.11, 38.7], [-6.17, 6.52, 36.79], [-3.72, 4.1, 36.77], [-0.52, 4.09, 36.53], [-9.77, 6.51, 36.01], [-8.17, 4.1, 35.46], [-2.93, 6.52, 35.11], [-5.48, 4.11, 34.21], [-0.23, 6.52, 33.86], [-10.34, 4.12, 33.31], [-7.88, 6.53, 32.79], [-4.69, 6.52, 32.55], [-2.24, 4.11, 32.53], [-11.33, 6.54, 30.66], [-8.9, 4.12, 30.73], [-5.67, 4.14, 30.4], [-3.27, 6.53, 29.69], [-1.73, 4.09, 29.1], [-8.01, 6.47, 29.02], [-10.62, 4.24, 28.2], [-5.44, 6.51, 27.66], [-4.08, 4.07, 27.06], [-1.16, 6.53, 26.66], [-9.8, 6.53, 26.71], [-7.71, 4.27, 25.96], [-7.37, 1.69, 49.27], [-5.23, 8.92, 48.74], [-2.18, 8.92, 48.71], [-11.03, 1.69, 48.35], [-9.57, 8.92, 47.83], [-4.45, 1.69, 47.33], [-6.97, 8.92, 46.43], [-1.62, 1.69, 46.29], [-0.02, 8.92, 45.68], [-9.29, 1.69, 45.09], [-6.13, 1.69, 44.76], [-3.7, 8.92, 44.88], [-1.01, 1.7, 42.96], [-10.26, 8.92, 42.93], [-7.07, 8.91, 42.69], [-4.61, 1.69, 42.17], [-3.02, 8.93, 41.63], [-9.47, 1.7, 41.28], [-0.33, 8.93, 40.37], [-6.78, 1.7, 40.02], [-5.19, 8.94, 39.48], [-2.73, 1.71, 38.96], [-11.24, 1.7, 38.71], [-8.78, 8.93, 38.7], [-6.17, 1.7, 36.79], [-3.72, 8.92, 36.77], [-0.52, 8.91, 36.53], [-9.77, 1.69, 36.01], [-8.17, 8.93, 35.46], [-2.93, 1.7, 35.11], [-5.48, 8.93, 34.21], [-0.23, 1.7, 33.86], [-10.34, 8.94, 33.31], [-7.88, 1.71, 32.79], [-4.69, 1.7, 32.55], [-2.24, 8.93, 32.53], [-11.33, 1.7, 30.62], [-8.86, 8.94, 30.69], [-5.68, 8.91, 30.32], [-3.31, 1.68, 29.75], [-1.71, 8.93, 29.1], [-7.96, 1.79, 29.11], [-10.61, 8.85, 28.2], [-5.47, 1.67, 27.71], [-4.11, 8.96, 26.75], [-1.23, 1.6, 26.79], [-9.88, 1.79, 26.99], [-7.6, 8.94, 26.42]], "largest_force_eV_per_A": 0.073}, "run_times": ["structure search with the learned potential PET-MAD and D3 (168 atoms): 342 s on 16 vCPUs (AMD EPYC).", "r²SCAN+rVV10 potentials and edges of a bulk crystal in our DFT code, 2 runs (6 to 12 atoms): 6 to 16 s each on 16 vCPUs (AMD EPYC).", "HSE06 band edges of a bulk crystal in our DFT code, 2 runs (6 to 12 atoms): 9 to 11 s each on 16 vCPUs (AMD EPYC).", "r²SCAN+rVV10 relaxation of a slab in our DFT code, 3 runs (72 to 168 atoms): 58 to 2,023 s each on 16 vCPUs (Intel Xeon).", "r²SCAN+rVV10 single point of a slab in our DFT code, 3 runs (72 to 168 atoms): 59 to 483 s each on 16 vCPUs (Intel Xeon)."]}